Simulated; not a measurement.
{"formula": "Gd2Bi2O7", "space_group": "Fd-3m", "property": "magnetic ground state among collinear orders", "method": {"name": "r²SCAN", "program": "dft", "known_error": "On compounds whose moments are Gd's in our tests, it told rightly whether a magnet has a net moment or is an antiferromagnet in 74 of 88, and gave a net moment to 14 of the 68 antiferromagnets. Its competing phases and elements may have used one too. Put on one zero, their energies agreed within 0.13 meV per atom in nine of ten, but about one magnetic run in fifty ended in another state."}, "notes": ["The moments are spins alone, and a site's is that within a sphere whose radius is about 0.4 of its atom's shortest bond.", "A label such as O2 counts that element's sites, in the structure's order.", "The values with spin–orbit coupling rest on a further run, with no atom moved and the spins started along c. All the others leave it out.", "Without a U, r²SCAN can turn an insulating oxide or halide with moments into a metal.", "r²SCAN can choose the wrong magnetic order in a metal."], "caution": "Some of these results are doubtful; see the notes after them.", "structure": {"origin_choice": 2, "cell": {"a": 10.904}, "sites": [["Gd", "16c", 0, 0, 0], ["Bi", "16d", 0.5, 0.5, 0.5], ["O", "8a", 0.125, 0.125, 0.125], ["O", "48f", 0.4009, 0.125, 0.125]], "relaxed_in": "r²SCAN", "starting_structure": "a guess, made by putting other elements into another crystal's structure, and relaxing or resizing it with learned potentials"}, "values": {"magnetic_order": "ferromagnetic", "kind_of_order_is_decided_in_this_method": false, "net_moment_μB_per_formula_unit": 13.05, "magnetisation_T": 0.94, "site_moments_μB": {"Gd": 6.88, "Bi": -0.06, "O2": -0.13}, "spin_polarisation_at_fermi_level_percent": -48, "with_spin_orbit": {"sizes_of_spin_moments_μB": {"Gd": 6.85}, "net_spin_moment_μB_per_formula_unit": 12.84}, "without_it_on_the_same_k_points": {"sizes_of_spin_moments_μB": {"Gd": 6.88}, "net_spin_moment_μB_per_formula_unit": 12.9}, "list_of_orders": [{"order": "parallel spins", "energy_meV_per_magnetic_atom": 0}, {"order": "spins opposed in 2/3 of the Gd–Gd pairs at 3.86 Å and 1/3 at 6.68 Å", "energy_meV_per_magnetic_atom": 2.9}, {"order": "spins opposed in half of the Gd–Gd pairs at 3.86 Å and half at 6.68 Å", "energy_meV_per_magnetic_atom": 3.5}, {"order": "spins opposed in 1/3 of the Gd–Gd pairs at 3.86 Å and 2/3 at 6.68 Å", "energy_meV_per_magnetic_atom": 4.0}]}, "ground_state": {"method": "r²SCAN", "program": "dft", "energy_above_hull_meV_per_atom": 117}, "notes_on_the_results": {"notes": ["By their coarse meshes of k-points, the list's energies can be several meV off.", "The polarisation is averaged over about 0.1 eV, and is negative since it favours the minority spin.", "The magnetic order is undecided, since the lowest states are too close to rank with confidence. One of them has opposed spins and no net moment, and the values are for another.", "This is the lowest state found from 13 collinear starts. The list's distances and energies, per Gd, are from rougher runs with fewer k-points, on the structure relaxed from parallel spins. With the two compared states relaxed and with the full k-points, the best other state lies 1.6 meV per Gd higher. The list leaves out further states, from +7.3 up.", "It isn't a half-metal: the minority spin has a gap of 1.65 eV, but the Fermi level lies 0.20 eV below it."]}}